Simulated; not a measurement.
{"formula": "Y3Ga5SiO14", "space_group": "P3", "property": "dielectric response", "method": {"name": "r²SCAN perturbation theory, at 0 K", "program": "dft", "known_error": "In our tests against measurements, in r²SCAN, electronic permittivities of main-group and closed-shell compounds were typically 4% too high (65 crystals), and static ones from 20 to 40 were 16% off (20, mostly measured at room temperature)."}, "notes": ["The indices and the reflectance, at normal incidence, hold well below the gap and above the vibrations, and the polarisability is by Clausius and Mossotti's relation. A single permittivity is a mean over directions, and the single index and the reflectance follow from the mean electronic permittivity. The principal indices are listed lowest first, and the birefringence is their spread.", "Tensors have x along a and y in the plane of a and b, and a Born tensor is that of the atom at its site's listed position, with a row for each direction of the field. An element's sites are numbered in the structure's order.", "The listed frequencies are harmonic, at Γ and transverse, with each degenerate set given once. Stability away from Γ wasn't calculated.", "The static permittivity is for a cell that keeps its shape, so it leaves out any part from a piezoelectric strain.", "The remaining notes are on the crystal's structure and ground state.", "The gap in r²SCAN is typically 20 to 30% too narrow, by our tests."], "values": {"static_permittivity": 24.0, "electronic_permittivity": 3.6, "ionic_permittivity": 20.4, "refractive_index": 1.9, "principal_refractive_indices": [1.889, 1.889, 1.916], "birefringence": 0.028, "reflectance_below_the_gap": 0.096, "electronic_polarisability_Å3_per_formula_unit": 30.3, "static_permittivity_tensor": [[21.9, 0, 0], [0, 21.9, 0], [0, 0, 28.2]], "electronic_permittivity_tensor": [[3.57, 0, 0], [0, 3.57, 0], [0, 0, 3.67]], "born_charges_e": [{"site": "Y", "mean": 3.81, "tensor": [[3.85, -0.36, -0.05], [-0.39, 3.85, 0.01], [0, 0.04, 3.73]]}, {"site": "Ga1", "mean": 2.6, "tensor": [[2.43, 0.07, 0], [-0.07, 2.43, 0], [0, 0, 2.93]]}, {"site": "Ga2", "mean": 3.15, "tensor": [[3.05, -0.05, 0], [0.05, 3.05, 0], [0, 0, 3.36]]}, {"site": "Ga3", "mean": 3.07, "tensor": [[3.15, -0.07, 0.05], [-0.04, 2.94, -0.17], [0.03, -0.03, 3.12]]}, {"site": "Si", "mean": 3.08, "tensor": [[3.07, -0.04, 0], [0.04, 3.07, 0], [0, 0, 3.1]]}, {"site": "O1", "mean": -2.06, "tensor": [[-1.94, -0.11, 0], [0.11, -1.94, 0], [0, 0, -2.31]]}, {"site": "O2", "mean": -1.91, "tensor": [[-1.73, 0.05, 0], [-0.05, -1.73, 0], [0, 0, -2.27]]}, {"site": "O3", "mean": -2.11, "tensor": [[-2.25, 0.12, -0.35], [0.24, -2.06, -0.03], [-0.31, -0.05, -2.03]]}, {"site": "O4", "mean": -2.17, "tensor": [[-1.89, -0.07, 0.28], [-0.12, -2.4, -0.42], [0.16, -0.45, -2.23]]}, {"site": "O5", "mean": -2.17, "tensor": [[-1.92, -0.21, 0.4], [-0.25, -2.25, 0.02], [0.45, 0.14, -2.33]]}, {"site": "O6", "mean": -2.05, "tensor": [[-2.47, 0.12, 0.09], [0.04, -1.82, 0.37], [0.09, 0.37, -1.87]]}], "infrared_active_frequencies_cm-1": [76, 86, 93, 95, 126, 141, 143, 166, 170, 174, 199, 206, 225, 231, 234, 251, 269, 283, 292, 300, 319, 336, 340, 357, 361, 384, 434, 465, 490, 530, 541, 573, 580, 587, 637, 666, 697, 703, 734, 766, 775, 839, 883, 940], "permittivity_that_each_adds": [6.51, 2.07, 4.86, 0.1, 0.36, 0.19, 0.26, 0.19, 0.12, 0.5, 0.02, 1.06, 0.2, 0.01, 0.03, 0.33, 0.67, 0.07, 0.14, 0.13, 0.02, 0.19, 0.33, 0.16, 0.01, 0.43, 0.18, 0.18, 0.02, 0.11, 0.27, 0.02, 0.01, 0.02, 0.18, 0.17, 0.05, 0.08, 0.0, 0.02, 0.0, 0.0, 0.1, 0.05], "other_optical_frequencies_cm-1": [], "highest_polar_longitudinal_frequency_cm-1": 969}, "structure": {"cell": {"a": 7.932, "c": 5.017}, "sites": [["Y", "3d", 0.3152, 0.072, 0], ["Ga", "1a", 0, 0, 0.4573], ["Ga", "1b", "1/3", "2/3", 0.9866], ["Ga", "3d", 0.0937, 0.6643, 0.4845], ["Si", "1c", "2/3", "1/3", 0.5403], ["O", "1a", 0, 0, 0.8141], ["O", "1c", "2/3", "1/3", 0.2181], ["O", "3d", 0.0203, 0.8107, 0.2717], ["O", "3d", 0.1075, 0.5119, 0.2258], ["O", "3d", 0.182, 0.4397, 0.7463], ["O", "3d", 0.4704, 0.3191, 0.6747]], "relaxed_in": "r²SCAN", "starting_structure": "a guess, made by putting other elements into another crystal's structure, and relaxing or resizing it with learned potentials"}, "ground_state": {"method": "r²SCAN", "program": "dft", "energy_above_hull_meV_per_atom": 56, "magnetic_order": "none"}, "notes_on_the_results": {"notes": ["Of the 20.4 that the ions add to the mean permittivity, 6.51 comes from the vibration at 76 cm⁻¹ (kinetic energy 67% O and 25% Y), 4.86 from that at 93 cm⁻¹ (51% Y, 32% O and 16% Ga) and 2.07 from that at 86 cm⁻¹ (56% Ga, 24% O and 17% Y). The polar vibrations' mean frequency, weighted by what each adds and taken over inverse squares, is 98 cm⁻¹.", "The lowest optical vibration's kinetic energy is 67% O and 25% Y, and the highest one's 55% O and 45% Si."]}, "run_times": {"this_property": ["r²SCAN DFPT Γ-point phonons, permittivity and Born charges with their ground state (23 atoms, 36 k-points, further k-points of its own for the field's response): 88 s on 16 vCPUs (Intel Xeon)."]}}